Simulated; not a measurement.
{"material": "I222 Ag₂BaSnSe₄(010) on F-43m AlAs(111)A", "family": "junctions of semiconductors and insulators", "design": {"substrate": "AlAs", "film": "Ag2BaSnSe4", "fit": 1}, "method": "One abrupt interface between two stoichiometric slabs in vacuum, at 0 K, with the film strained to the substrate. Indices are on the axes of each space group's standard setting. Each crystal was relaxed beforehand in r²SCAN+rVV10 in VASP. The learned potential PET-MAD ranked its faces and endings, and with D3 chose the arrangement, and but for magnetic metals and some other magnets set the film's thinning and inner displacements and each slab's far face, which DFT holds as they are. r²SCAN+rVV10 in our DFT code (PAW, 480 eV, dipole correction) relaxed up to 6 Å on each side of the interface, and the same atoms of each slab alone, for up to three pairs of endings. The values are those of the pair with the highest work of separation less the cost of its two cuts, which is the potential's less what the bare slabs gain in DFT. Band edges are those of the unstrained bulk crystals in HSE06, plus any spin–orbit shift from r²SCAN in VASP, lined up by the atoms' potentials in each slab's middle, and followed to the interface along any field there.", "check_against_measurements": {"summary": "The valence offsets were compared with published measurements on 103 pairs, whatever face was measured, and the conduction offsets on 40, many of them derived from measured gaps. They were 0.91 and 0.93 eV off (root mean square). Half of the valence offsets were within 0.38 eV, but 19 missed by over 1 eV, and the worst by 3.9 eV. Sorted afterwards, those with a face that is said to be made neutral by a partly filled plane, or with a warning of a field, did no better than predicting no change, and those with a gap of over 6 eV were about 1.2 eV off. The work and the dipole are unchecked. About a fifth of the library was added after this comparison: most of its magnets, ordered alloys and semimetals, every crystal of over 24 atoms, and those with Pr, Nd or a noble gas.", "properties": {"valence offset": {"bar": "missed, with a mean error in a change of 0.92 eV, against a bar of 0.35 and 1.76 for predicting no change", "least_change_taken_as_resolved": "0.95 eV"}, "conduction offset": {"bar": "missed, with a mean error in a change of 0.70 eV, against a bar of 0.35 and 1.42 for predicting no change", "least_change_taken_as_resolved": "0.95 eV"}}}, "known_limit": "Our DFT code often warns that a k-mesh, which is shifted off Γ, lacks the crystal's symmetry. For 107 bulk crystals with that warning, the HSE06 gaps were within 0.1 eV of VASP's. Its effect on the slabs is untested.", "warnings": ["Nothing tests how far the two crystals would react in time, or whether this interface could be grown. Other faces, endings or oxygen contents can give very different values."], "caution": "Some of these results are doubtful; see the notes after them.", "substrate": {"formula": "AlAs", "space_group": "F-43m", "lattice_lengths_A": [5.667, 5.667, 5.667], "face": "(111)A", "cells_in_the_ending": 4, "outer_planes_before_relaxing": "As, Al₄ at 2.5 Å", "on_the_relaxed_bare_face": "each element's outermost atom lies at a depth of 0.0 Å for As and 1.6 Å for Al", "hse06_gap_eV": 1.98, "r2scan_rvv10_gap_without_spin_orbit_coupling_eV": 1.76, "spin_orbit_coupling_included": true, "bare_ionisation_energy_eV": 6.04, "bare_electron_affinity_eV": 4.06}, "film": {"formula": "Ag2BaSnSe4", "space_group": "I222", "lattice_lengths_A": [7.139, 7.479, 8.349], "face": "(010)", "cells_in_the_ending": 1, "outer_planes_before_relaxing": "Se₂, Ag₂BaSn at 1.5 Å, Se₂ at 3.0 Å", "on_the_relaxed_bare_face": "each element's outermost atom lies at a depth of 0.0 Å for Se, 1.4 Å for Sn, 1.6 Å for Ag and 1.8 Å for Ba", "note": "The lattice lengths are the unstrained crystal's, and the bare levels the strained film's.", "hse06_gap_eV": 0.87, "r2scan_rvv10_gap_without_spin_orbit_coupling_eV": 0.39, "spin_orbit_coupling_included": true, "bare_ionisation_energy_eV": 5.12, "bare_electron_affinity_eV": 4.24}, "fit": "2 cells of Ag₂BaSnSe₄(010) on 8 of AlAs(111)A, with [001] along [10-1], in 111.3 Å² and 208 atoms; the film is strained by −2.8% and −4.0% in the plane and +4.3% along its normal", "values": {"valence_offset_eV": 1.38, "conduction_offset_eV": 0.27, "work_of_separation_J_per_m2": 1.04, "shortest_distance_across_A": 2.29, "interface_dipole_eV": 0.45, "alignment": "staggered (type II), with the lower conduction edge in AlAs and the higher valence edge in Ag₂BaSnSe₄"}, "standard_errors": {}, "definitions": {"valence_offset_eV": "The film's valence edge less the substrate's.", "conduction_offset_eV": "The film's conduction edge less the substrate's.", "work_of_separation_J_per_m2": "The energy to part the interface into two relaxed slabs, with the film still strained.", "shortest_distance_across_A": "The shortest distance between an atom of the substrate and one of the film.", "interface_dipole_eV": "How far joining raises the film's levels against the substrate's, from where a common vacuum level puts them."}, "search": ["the learned potential PET-MAD, with D3's dispersion, relaxed 32 placings of 2 pairs of endings, and has a work of separation of 1.01 J/m² for this one", "AlAs(111)A is made neutral by a partly filled outer plane, and ends, before relaxing and in 4 cells of its face, in As, Al₄ at 2.5 Å", "Ag₂BaSnSe₄ ends, before relaxing and in one cell of its face, in Se₂, Ag₂BaSn at 1.5 Å, Se₂ at 3.0 Å", "Ag₂BaSnSe₄ is chiral, and the search may have laid it in either hand"], "other_endings": ["in the same DFT with AlAs ending in Al₃, As₄ at 0.8 Å, which ranks 0.52 J/m² behind: valence offset −0.44 eV, conduction offset −1.55 eV, dipole −0.34 eV and work of separation 0.36 J/m², with a bare ionisation energy of 5.02 eV for AlAs and Se–Al nearest across (its joined cell's furthest atom, of Al, moved 0.78 Å)"], "bonding": "shortest distance across 2.29 Å (Se–Al, the film's atom first); contacts within 1.17 times their covalent radii and 0.7 Å of both atoms' shortest: Se–Al 3.6 per nm² at 2.29–2.45 Å, Se–As 0.9 per nm² at 2.49 Å, Ag–As 2.7 per nm² at 2.51–2.65 Å, Sn–As 0.9 per nm² at 2.61 Å, Ag–Al 0.9 per nm² at 3.08 Å", "structure": {"cell_A": [[8.015, 0.0, 0.0], [0.0, 13.882, 0.0], [0.0, 0.0, 60.48]], "symbols": "As As As Al Al Al Al As As As As Al Al Al Al As As As As Al Al Al Al As As As As Al Al Al Al As As As As Al Al Al Al As As As As Al Al Al Al As As As As Al Al Al Al As As As As Al Al Al Al As As As As Al Al Al Al As As As As Al Al Al Al As As As As Al Al Al Al As As As As Al Al Al Al As As As As Al Al Al Al As As As As Al Al Al Al As Se Se Ag Ag Ba Sn Se Se Se Se Ag Ag Ba Sn Se Se Se Se Ag Ag Ba Sn Se Se Se Se Ag Ag Ba Sn Se Se Se Se Ag Ag Ba Sn Se Se Se Se Ag Ag Ba Sn Se Se Se Se Ag Ag Ba Sn Se Se Se Se Ag Ag Ba Sn Se Se Se Se Ag Ag Ba Sn Se Se Se Se Ag Ag Ba Sn Se Se Se Se Ag Ag Ba Sn Se Se Se Se Ag Ag Ba Sn Se Se", "substrate_atoms": 112, "positions_from_the_learned_potential_A": [[4.05, 2.34, 7.44], [6.01, 5.73, 7.44], [7.97, 2.34, 7.44], [0.44, 0.26, 8.52], [2.0, 2.97, 8.52], [3.57, 0.25, 8.52], [6.01, 3.48, 8.49], [6.01, 3.47, 10.95], [4.02, 13.87, 10.92], [2.0, 3.5, 10.92], [8.0, 13.87, 10.92], [2.0, 1.16, 11.74], [4.02, 4.62, 11.74], [6.01, 1.18, 11.74], [8.0, 4.62, 11.74], [0.0, 4.63, 14.2], [6.01, 1.16, 14.2], [4.01, 4.63, 14.2], [2.0, 1.16, 14.2], [4.01, 2.31, 15.02], [6.01, 5.78, 15.02], [0.0, 2.31, 15.02], [2.0, 5.78, 15.02], [2.0, 5.78, 17.47], [0.0, 2.31, 17.47], [6.01, 5.78, 17.47], [4.01, 2.31, 17.47], [6.01, 3.47, 18.29], [4.01, 0.0, 18.29], [2.0, 3.47, 18.29], [0.0, 0.0, 18.29], [0.0, 0.0, 20.75], [2.0, 3.47, 20.75], [4.01, 0.0, 20.75], [6.01, 3.47, 20.75], [0.0, 4.63, 21.56], [6.01, 1.16, 21.56], [4.01, 4.63, 21.56], [2.0, 1.16, 21.56], [2.0, 1.16, 24.02], [4.01, 4.63, 24.02], [6.01, 1.16, 24.02], [0.0, 4.63, 24.02], [2.01, 5.8, 24.79], [8.01, 2.29, 24.86], [6.0, 5.79, 24.84], [4.03, 2.31, 24.84], [4.11, 2.31, 27.37], [5.99, 5.81, 27.3], [0.02, 2.16, 27.39], [2.02, 5.84, 27.25], [0.11, 13.56, 28.08], [2.03, 3.48, 27.55], [8.0, 6.91, 28.16], [6.14, 3.52, 28.19], [3.24, 7.36, 30.5], [0.04, 9.28, 7.44], [2.0, 12.67, 7.44], [3.96, 9.28, 7.44], [4.45, 7.2, 8.52], [6.01, 9.92, 8.52], [7.58, 7.19, 8.52], [2.0, 10.42, 8.49], [2.0, 10.41, 10.95], [0.02, 6.93, 10.92], [6.01, 10.44, 10.92], [3.99, 6.93, 10.92], [6.01, 8.1, 11.74], [0.01, 11.56, 11.74], [2.0, 8.12, 11.74], [3.99, 11.56, 11.74], [4.01, 11.57, 14.2], [2.0, 8.1, 14.2], [0.0, 11.57, 14.2], [6.01, 8.1, 14.2], [0.0, 9.25, 15.02], [2.0, 12.72, 15.02], [4.01, 9.25, 15.02], [6.01, 12.72, 15.02], [6.01, 12.72, 17.47], [4.01, 9.25, 17.47], [2.0, 12.72, 17.47], [8.01, 9.25, 17.47], [2.0, 10.41, 18.29], [0.0, 6.94, 18.29], [6.01, 10.41, 18.29], [4.01, 6.94, 18.29], [4.01, 6.94, 20.75], [6.01, 10.41, 20.75], [0.0, 6.94, 20.75], [2.0, 10.41, 20.75], [4.01, 11.57, 21.56], [2.0, 8.1, 21.56], [0.0, 11.57, 21.56], [6.01, 8.1, 21.56], [6.01, 8.1, 24.02], [0.0, 11.57, 24.02], [2.0, 8.1, 24.02], [4.01, 11.57, 24.02], [6.0, 12.73, 24.87], [3.99, 9.26, 24.87], [2.01, 12.73, 24.6], [0.0, 9.25, 24.85], [7.96, 9.25, 27.32], [2.06, 12.73, 26.94], [3.88, 9.31, 27.37], [5.94, 12.73, 27.37], [4.0, 7.01, 28.2], [5.93, 10.39, 28.13], [3.85, 13.86, 28.09], [1.84, 10.61, 28.08], [0.99, 12.18, 30.02], [7.27, 6.97, 53.04], [2.4, 11.15, 53.04], [2.29, 9.21, 51.43], [7.39, 8.9, 51.43], [4.84, 5.58, 51.31], [0.83, 5.59, 51.62], [7.48, 11.02, 50.05], [2.21, 7.09, 50.05], [3.4, 10.51, 49.05], [6.28, 7.6, 49.05], [6.32, 5.58, 47.54], [3.38, 5.6, 47.54], [0.84, 9.06, 47.55], [4.85, 9.06, 47.56], [3.42, 7.63, 46.02], [6.27, 10.48, 46.02], [7.43, 7.04, 45.17], [2.26, 11.08, 45.17], [2.31, 9.05, 43.64], [7.38, 9.07, 43.64], [4.84, 5.59, 43.65], [0.84, 5.59, 43.66], [7.43, 11.1, 42.12], [2.26, 7.01, 42.12], [3.42, 10.51, 41.27], [6.27, 7.61, 41.27], [6.32, 5.58, 39.74], [3.38, 5.6, 39.74], [0.84, 9.06, 39.75], [4.85, 9.06, 39.76], [3.42, 7.63, 38.22], [6.27, 10.48, 38.22], [7.43, 7.04, 37.37], [2.26, 11.08, 37.37], [2.36, 9.18, 35.69], [7.27, 8.94, 35.71], [4.83, 5.6, 35.83], [0.82, 5.57, 35.85], [7.4, 11.13, 34.38], [2.24, 7.04, 34.35], [3.47, 10.59, 33.35], [6.25, 7.57, 33.53], [7.57, 12.65, 32.07], [4.61, 12.59, 32.01], [0.77, 9.14, 32.13], [4.77, 8.88, 31.95], [0.17, 6.58, 30.43], [6.14, 10.6, 30.53], [7.27, 0.03, 53.04], [2.4, 4.21, 53.04], [2.29, 2.27, 51.43], [7.39, 1.96, 51.43], [4.84, 12.52, 51.31], [0.83, 12.53, 51.62], [7.48, 4.08, 50.05], [2.21, 0.15, 50.05], [3.4, 3.57, 49.05], [6.28, 0.66, 49.05], [6.32, 12.52, 47.54], [3.38, 12.54, 47.54], [0.84, 2.12, 47.55], [4.85, 2.12, 47.56], [3.42, 0.69, 46.02], [6.27, 3.54, 46.02], [7.43, 0.1, 45.17], [2.26, 4.14, 45.17], [2.31, 2.11, 43.64], [7.38, 2.13, 43.64], [4.84, 12.53, 43.65], [0.84, 12.53, 43.66], [7.43, 4.16, 42.12], [2.26, 0.07, 42.12], [3.42, 3.57, 41.27], [6.27, 0.66, 41.27], [6.32, 12.52, 39.74], [3.38, 12.54, 39.74], [0.84, 2.12, 39.75], [4.85, 2.12, 39.76], [3.42, 0.69, 38.22], [6.27, 3.54, 38.22], [7.43, 0.1, 37.37], [2.26, 4.14, 37.37], [2.36, 2.13, 35.81], [7.36, 2.1, 35.81], [4.85, 12.53, 35.85], [0.86, 12.54, 35.87], [7.37, 4.15, 34.34], [2.31, 0.04, 34.33], [3.6, 3.44, 33.52], [6.17, 0.59, 33.26], [5.64, 6.18, 30.89], [3.18, 5.47, 32.12], [0.89, 2.16, 32.28], [4.67, 2.0, 31.55], [2.88, 13.74, 30.33], [6.52, 3.61, 30.53]], "relaxed_positions_A": [[4.05, 2.34, 7.44], [6.01, 5.73, 7.44], [7.97, 2.34, 7.44], [0.44, 0.26, 8.52], [2.0, 2.97, 8.52], [3.57, 0.25, 8.52], [6.01, 3.48, 8.49], [6.01, 3.47, 10.95], [4.02, 13.87, 10.92], [2.0, 3.5, 10.92], [8.0, 13.87, 10.92], [2.0, 1.16, 11.74], [4.02, 4.62, 11.74], [6.01, 1.18, 11.74], [8.0, 4.62, 11.74], [0.0, 4.63, 14.2], [6.01, 1.16, 14.2], [4.01, 4.63, 14.2], [2.0, 1.16, 14.2], [4.01, 2.31, 15.02], [6.01, 5.78, 15.02], [0.0, 2.31, 15.02], [2.0, 5.78, 15.02], [2.0, 5.78, 17.47], [0.0, 2.31, 17.47], [6.01, 5.78, 17.47], [4.01, 2.31, 17.47], [6.01, 3.47, 18.29], [4.01, 0.0, 18.29], [2.0, 3.47, 18.29], [0.0, 0.0, 18.29], [0.0, 0.0, 20.75], [2.0, 3.47, 20.75], [4.01, 0.0, 20.75], [6.01, 3.47, 20.75], [0.0, 4.63, 21.56], [6.01, 1.16, 21.56], [4.01, 4.63, 21.56], [2.0, 1.16, 21.56], [2.0, 1.16, 24.02], [4.01, 4.63, 24.02], [6.01, 1.16, 24.02], [0.0, 4.63, 24.02], [2.01, 5.79, 24.82], [8.02, 2.29, 24.87], [6.0, 5.79, 24.85], [4.02, 2.32, 24.85], [4.1, 2.32, 27.37], [5.99, 5.81, 27.3], [0.01, 2.15, 27.41], [2.02, 5.85, 27.28], [0.12, 13.56, 28.13], [2.01, 3.49, 27.63], [7.99, 6.93, 28.18], [6.12, 3.52, 28.21], [3.17, 7.36, 30.52], [0.04, 9.28, 7.44], [2.0, 12.67, 7.44], [3.96, 9.28, 7.44], [4.45, 7.2, 8.52], [6.01, 9.92, 8.52], [7.58, 7.19, 8.52], [2.0, 10.42, 8.49], [2.0, 10.41, 10.95], [0.02, 6.93, 10.92], [6.01, 10.44, 10.92], [3.99, 6.93, 10.92], [6.01, 8.1, 11.74], [0.01, 11.56, 11.74], [2.0, 8.12, 11.74], [3.99, 11.56, 11.74], [4.01, 11.57, 14.2], [2.0, 8.1, 14.2], [0.0, 11.57, 14.2], [6.01, 8.1, 14.2], [0.0, 9.25, 15.02], [2.0, 12.72, 15.02], [4.01, 9.25, 15.02], [6.01, 12.72, 15.02], [6.01, 12.72, 17.47], [4.01, 9.25, 17.47], [2.0, 12.72, 17.47], [8.01, 9.25, 17.47], [2.0, 10.41, 18.29], [0.0, 6.94, 18.29], [6.01, 10.41, 18.29], [4.01, 6.94, 18.29], [4.01, 6.94, 20.75], [6.01, 10.41, 20.75], [0.0, 6.94, 20.75], [2.0, 10.41, 20.75], [4.01, 11.57, 21.56], [2.0, 8.1, 21.56], [0.0, 11.57, 21.56], [6.01, 8.1, 21.56], [6.01, 8.1, 24.02], [0.0, 11.57, 24.02], [2.0, 8.1, 24.02], [4.01, 11.57, 24.02], [6.0, 12.73, 24.89], [3.99, 9.27, 24.89], [2.01, 12.72, 24.63], [0.0, 9.25, 24.86], [7.96, 9.26, 27.33], [2.08, 12.74, 26.98], [3.88, 9.31, 27.38], [5.95, 12.73, 27.38], [4.01, 7.01, 28.24], [5.93, 10.39, 28.15], [3.87, 13.88, 28.13], [1.84, 10.61, 28.11], [0.99, 12.17, 30.07], [7.26, 6.96, 53.06], [2.39, 11.15, 53.06], [2.28, 9.21, 51.46], [7.39, 8.9, 51.46], [4.83, 5.58, 51.34], [0.82, 5.59, 51.64], [7.47, 11.02, 50.07], [2.2, 7.09, 50.07], [3.39, 10.51, 49.07], [6.27, 7.6, 49.07], [6.31, 5.58, 47.56], [3.37, 5.59, 47.56], [0.83, 9.05, 47.58], [4.84, 9.06, 47.58], [3.41, 7.63, 46.04], [6.26, 10.48, 46.04], [7.42, 7.03, 45.19], [2.25, 11.07, 45.2], [2.3, 9.05, 43.66], [7.37, 9.06, 43.66], [4.84, 5.58, 43.68], [0.83, 5.58, 43.68], [7.42, 11.1, 42.14], [2.25, 7.01, 42.14], [3.41, 10.5, 41.29], [6.26, 7.6, 41.3], [6.31, 5.58, 39.76], [3.37, 5.59, 39.76], [0.83, 9.05, 39.78], [4.84, 9.06, 39.78], [3.41, 7.63, 38.24], [6.26, 10.48, 38.24], [7.42, 7.03, 37.39], [2.25, 11.07, 37.4], [2.36, 9.21, 35.68], [7.24, 8.89, 35.67], [4.83, 5.6, 35.87], [0.81, 5.57, 35.89], [7.38, 11.11, 34.42], [2.23, 7.04, 34.39], [3.44, 10.63, 33.32], [6.2, 7.55, 33.53], [7.61, 12.65, 32.13], [4.68, 12.6, 32.01], [0.76, 9.14, 32.17], [4.73, 8.88, 31.96], [0.04, 6.62, 30.44], [6.12, 10.59, 30.55], [7.26, 0.02, 53.06], [2.39, 4.21, 53.06], [2.28, 2.27, 51.46], [7.39, 1.96, 51.46], [4.83, 12.52, 51.34], [0.82, 12.53, 51.64], [7.47, 4.08, 50.07], [2.2, 0.15, 50.07], [3.39, 3.57, 49.07], [6.27, 0.66, 49.07], [6.31, 12.52, 47.56], [3.37, 12.54, 47.56], [0.83, 2.11, 47.58], [4.84, 2.11, 47.58], [3.41, 0.69, 46.04], [6.26, 3.54, 46.04], [7.42, 0.09, 45.19], [2.25, 4.13, 45.2], [2.3, 2.11, 43.66], [7.37, 2.12, 43.66], [4.84, 12.53, 43.68], [0.83, 12.53, 43.68], [7.42, 4.16, 42.14], [2.25, 0.07, 42.14], [3.41, 3.56, 41.29], [6.26, 0.66, 41.3], [6.31, 12.52, 39.76], [3.37, 12.54, 39.76], [0.83, 2.11, 39.78], [4.84, 2.11, 39.78], [3.41, 0.69, 38.24], [6.26, 3.54, 38.24], [7.42, 0.09, 37.39], [2.25, 4.13, 37.4], [2.36, 2.12, 35.83], [7.37, 2.12, 35.85], [4.83, 12.52, 35.89], [0.85, 12.54, 35.91], [7.38, 4.16, 34.36], [2.29, 0.03, 34.35], [3.6, 3.44, 33.54], [6.2, 0.59, 33.32], [5.52, 6.16, 30.79], [3.13, 5.5, 32.2], [0.88, 2.16, 32.3], [4.68, 1.97, 31.62], [2.88, 13.77, 30.36], [6.5, 3.58, 30.55]], "largest_force_eV_per_A": 0.024}, "notes_on_the_results": {"warnings": ["The slab of AlAs carries a field, by which its levels are put 0.26 eV lower at the interface than in its middle. The values are less sure for that.", "Alone, the slab of AlAs has states deep in its gap, as a face that isn't fully reconstructed does. Its bare levels, the dipole and the work may therefore be far from a real surface's, and so may the line-up where the crystals hardly bond.", "The joined cell has rearranged, moving an atom of As in AlAs by 2.0 Å and an atom of Se in Ag₂BaSnSe₄ by 3.5 Å, and another search could end elsewhere.", "The crystals have begun to react or mix, and the values include that. These atoms have lost at least half of their shortest bonds to their own crystal, and are bonded to the other: 1 Se of Ag₂BaSnSe₄ (from Sn to Al).", "Alone, the slab of AlAs has rearranged, moving an atom of As by 2.4 Å. Its bare levels are that slab's, and the work is measured against it."]}, "run_times": ["structure search with the learned potential PET-MAD and D3 (208 atoms): 672 s on 16 vCPUs (AMD EPYC).", "r²SCAN+rVV10 potentials and edges of a bulk crystal in our DFT code, 2 runs (2 to 8 atoms): 4 to 8 s each on 16 vCPUs (AMD EPYC).", "HSE06 band edges of a bulk crystal in our DFT code, 2 runs (2 to 8 atoms): 6 to 16 s each on 16 vCPUs (AMD EPYC).", "r²SCAN+rVV10 relaxation of a slab in our DFT code, 5 runs (96 to 208 atoms): 109 to 1,254 s each on 16 vCPUs (AMD EPYC, Intel Xeon).", "r²SCAN+rVV10 single point of a slab in our DFT code, 5 runs (96 to 208 atoms): 77 to 1,023 s each on 16 vCPUs (AMD EPYC, Intel Xeon)."]}